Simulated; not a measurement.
{"step": "MoOCl4* + Si* → MoOCl3* + SiCl*", "face": "Mo₅Si₃(110)", "method": "r²SCAN+rVV10 single points in two plane-wave PAW programs, our DFT code and VASP 6.6.1 (at 600 eV, mostly on its GW or hard potentials, with real-space projectors and from a rough start in RPBE), on a saddle and the minima on its two sides, as rev-vdW-DF2 made them from a learned potential's path. They share the slab of 54 atoms, the k-mesh and the smearing. Both values are without spin, so that they can be compared. rev-vdW-DF2 found no moment at the saddle, though r²SCAN may have a lower, magnetic state. The minima needn't be the lowest states of the reactants and products, and a star marks what is adsorbed. This tests the programs, and says nothing of the functional's own error.", "bonded": {"before": "Mo to 1 Mo and 2 Si; Cl to 1 Si; O to 2 Mo and 1 Si; Si to 3 Mo and 3 Si", "top": "Mo to 1 Mo and 2 Si; Cl to 1 Si; O to 2 Mo and 1 Si; Si to 3 Mo and 3 Si", "after": "Mo to 1 Mo and 2 Si; Cl to 1 Si; O to 2 Mo and 1 Si; Si to 3 Mo and 3 Si"}, "top_above_the_minimum_before_it_eV": {"our DFT code": 0.236, "VASP": 0.244, "difference": "0.008 eV, 3.3% of their mean size"}, "top_above_the_minimum_after_it_eV": {"our DFT code": 0.436, "VASP": 0.438, "difference": "0.002 eV, 0.5% of their mean size"}, "run_times": ["r²SCAN+rVV10 single point on a slab in our DFT code, with a search for lower electronic states, 3 runs (61 atoms): 79 to 163 s each on 16 vCPUs (AMD EPYC, Intel Xeon)."]}